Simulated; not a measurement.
{"series": "Nb clusters on bare TaC(100)", "what_changes": "the number of atoms", "about": "These values are gathered from the members' own records, and the series may have further members that aren't given here. A pair of members is compared in the methods that have both. The methods disagree on it if two put it in opposite orders, each by more than any stated margin, and it's otherwise too close to tell if one is within that margin. Signs are counted likewise. A percentage is null where the mean size is within the margin. Agreement between methods doesn't show that they're right.", "quantities": [{"quantity": "binding of the last atom, against a lone adatom, in eV", "methods_and_checks": ["Slab DFT in our DFT code, on the lowest flat and heaped clusters that a search with learned potentials and DFT found. Each semilocal method relaxed those, and any hybrid's or VASP's values are single points. A positive binding is a gain. One that breaks or much stretches a bond of the slab counts as reacted, and is used only where no other was found, or where most clusters react. A cluster is heaped if an atom sits on top of others, or stands over 1.2 Å above one and clearly further from the slab, so an upright one counts. Any other is called flat, and can be tilted, puckered or even three-dimensional. Either may be a saddle. This method missed our own marks against measurements. In r²SCAN+rVV10, dimers' binding on metals had a median error of 47% (0.09 eV; always guessing the measured median gives 34%), too strong in 6 of 14, with the right sign in 10 of 11 changes over 0.1 eV. Lone atoms' binding, nearly all on metals, had a median error of 26% (0.53 eV; always guessing the measured median gives 15%), too strong in 21 of 26, with the right sign in 48 of 62 changes over 0.1 eV. Whether the flat cluster of six is the lower gave the observed wetting in 50 of 59 pairs, and wrongly said 'wets' in 9 and 'does not wet' in 0, while guessing that metals alone are wetted gets 50. No nitride, silica or passivated face was among these. The search can miss a form's lowest cluster, and the slab, its mesh or a sheet's cell can be too small. A search of twice the effort from another seed, on 25 random pairs whose surface mostly stays intact, ended over 0.1 eV lower for 8 of 129 structures and as much higher for 1 (by at most 1.2 eV, or 11% of that one's binding against free atoms). It found 6 forms that the first hadn't, and missed 3. With a denser mesh (and a metal one layer thicker) or a wider sheet, the binding per atom of 12 clusters of four against free atoms moved by at most 0.09 eV (2%). Heaped less flat moved by at most 0.11 eV (10% of its mean size), but for one case whose new search missed the lowest heap, by 2.0 eV."], "members": [{"member": "2 atoms", "note": "Its own record lists doubts.", "r²SCAN+rVV10": 1.84, "RPBE": 1.99, "PBEsol": 2.25}, {"member": "3 atoms", "note": "Its own record lists doubts.", "r²SCAN+rVV10": 1.24, "RPBE": 1.19, "PBEsol": 1.37}, {"member": "4 atoms", "note": "Its own record lists doubts.", "r²SCAN+rVV10": 2.94, "RPBE": 2.86, "PBEsol": 3.13}, {"member": "5 atoms", "note": "Its own record lists doubts.", "r²SCAN+rVV10": 1.14, "RPBE": 1.19, "PBEsol": 1.2}, {"member": "6 atoms", "note": "Its own record lists doubts.", "r²SCAN+rVV10": 2.36, "RPBE": 2.19, "PBEsol": 2.57}], "agreement": {"margin": 0.05, "all methods": {"on_each_member's_sign": {"agree": 5, "disagree": 0}, "on_each_pair's_order": {"agree": 9, "disagree": 0, "too_close_to_tell": 1}}, "RPBE against r²SCAN+rVV10": {"on_each_member's_sign": {"agree": 5, "disagree": 0}, "on_each_pair's_order": {"agree": 9, "disagree": 0, "too_close_to_tell": 1}, "mean_difference": -0.02, "mean_absolute_difference_as_percent_of_the_mean_size": 5.3, "mean_absolute_difference_in_changes_between_members_as_percent_of_their_mean_size": 16.3}, "PBEsol against r²SCAN+rVV10": {"on_each_member's_sign": {"agree": 5, "disagree": 0}, "on_each_pair's_order": {"agree": 10, "disagree": 0}, "mean_difference": 0.2, "mean_absolute_difference_as_percent_of_the_mean_size": 10.5, "mean_absolute_difference_in_changes_between_members_as_percent_of_their_mean_size": 16.5}}}, {"quantity": "energy per atom over the bulk metal, in eV", "methods_and_checks": ["Slab DFT in our DFT code, on the lowest flat and heaped clusters that a search with learned potentials and DFT found. Each semilocal method relaxed those, and any hybrid's or VASP's values are single points. A positive binding is a gain. One that breaks or much stretches a bond of the slab counts as reacted, and is used only where no other was found, or where most clusters react. A cluster is heaped if an atom sits on top of others, or stands over 1.2 Å above one and clearly further from the slab, so an upright one counts. Any other is called flat, and can be tilted, puckered or even three-dimensional. Either may be a saddle. This method missed our own marks against measurements. In r²SCAN+rVV10, dimers' binding on metals had a median error of 47% (0.09 eV; always guessing the measured median gives 34%), too strong in 6 of 14, with the right sign in 10 of 11 changes over 0.1 eV. Lone atoms' binding, nearly all on metals, had a median error of 26% (0.53 eV; always guessing the measured median gives 15%), too strong in 21 of 26, with the right sign in 48 of 62 changes over 0.1 eV. Whether the flat cluster of six is the lower gave the observed wetting in 50 of 59 pairs, and wrongly said 'wets' in 9 and 'does not wet' in 0, while guessing that metals alone are wetted gets 50. No nitride, silica or passivated face was among these. The search can miss a form's lowest cluster, and the slab, its mesh or a sheet's cell can be too small. A search of twice the effort from another seed, on 25 random pairs whose surface mostly stays intact, ended over 0.1 eV lower for 8 of 129 structures and as much higher for 1 (by at most 1.2 eV, or 11% of that one's binding against free atoms). It found 6 forms that the first hadn't, and missed 3. With a denser mesh (and a metal one layer thicker) or a wider sheet, the binding per atom of 12 clusters of four against free atoms moved by at most 0.09 eV (2%). Heaped less flat moved by at most 0.11 eV (10% of its mean size), but for one case whose new search missed the lowest heap, by 2.0 eV."], "members": [{"member": "2 atoms", "note": "Its own record lists doubts.", "r²SCAN+rVV10": 1.51, "RPBE": 1.43, "PBEsol": 1.49}, {"member": "3 atoms", "note": "Its own record lists doubts.", "r²SCAN+rVV10": 1.4, "RPBE": 1.36, "PBEsol": 1.41}, {"member": "4 atoms", "note": "Its own record lists doubts.", "r²SCAN+rVV10": 0.93, "RPBE": 0.91, "PBEsol": 0.93}, {"member": "5 atoms", "note": "Its own record lists doubts.", "r²SCAN+rVV10": 1.0, "RPBE": 0.98, "PBEsol": 1.03}, {"member": "6 atoms", "note": "Its own record lists doubts.", "r²SCAN+rVV10": 0.84, "RPBE": 0.85, "PBEsol": 0.86}], "agreement": {"margin": 0.04, "all methods": {"on_each_member's_sign": {"agree": 5, "disagree": 0}, "on_each_pair's_order": {"agree": 10, "disagree": 0}}, "RPBE against r²SCAN+rVV10": {"on_each_member's_sign": {"agree": 5, "disagree": 0}, "on_each_pair's_order": {"agree": 10, "disagree": 0}, "mean_difference": -0.03, "mean_absolute_difference_as_percent_of_the_mean_size": 3.0, "mean_absolute_difference_in_changes_between_members_as_percent_of_their_mean_size": 11.0}, "PBEsol against r²SCAN+rVV10": {"on_each_member's_sign": {"agree": 5, "disagree": 0}, "on_each_pair's_order": {"agree": 10, "disagree": 0}, "mean_difference": 0.008, "mean_absolute_difference_as_percent_of_the_mean_size": 1.4, "mean_absolute_difference_in_changes_between_members_as_percent_of_their_mean_size": 6.6}}}, {"quantity": "heaped less flat, for the whole cluster (positive if flat is lower), in eV", "methods_and_checks": ["Slab DFT in our DFT code, on the lowest flat and heaped clusters that a search with learned potentials and DFT found. Each semilocal method relaxed those, and any hybrid's or VASP's values are single points. A positive binding is a gain. One that breaks or much stretches a bond of the slab counts as reacted, and is used only where no other was found, or where most clusters react. A cluster is heaped if an atom sits on top of others, or stands over 1.2 Å above one and clearly further from the slab, so an upright one counts. Any other is called flat, and can be tilted, puckered or even three-dimensional. Either may be a saddle. This method missed our own marks against measurements. In r²SCAN+rVV10, dimers' binding on metals had a median error of 47% (0.09 eV; always guessing the measured median gives 34%), too strong in 6 of 14, with the right sign in 10 of 11 changes over 0.1 eV. Lone atoms' binding, nearly all on metals, had a median error of 26% (0.53 eV; always guessing the measured median gives 15%), too strong in 21 of 26, with the right sign in 48 of 62 changes over 0.1 eV. Whether the flat cluster of six is the lower gave the observed wetting in 50 of 59 pairs, and wrongly said 'wets' in 9 and 'does not wet' in 0, while guessing that metals alone are wetted gets 50. No nitride, silica or passivated face was among these. The search can miss a form's lowest cluster, and the slab, its mesh or a sheet's cell can be too small. A search of twice the effort from another seed, on 25 random pairs whose surface mostly stays intact, ended over 0.1 eV lower for 8 of 129 structures and as much higher for 1 (by at most 1.2 eV, or 11% of that one's binding against free atoms). It found 6 forms that the first hadn't, and missed 3. With a denser mesh (and a metal one layer thicker) or a wider sheet, the binding per atom of 12 clusters of four against free atoms moved by at most 0.09 eV (2%). Heaped less flat moved by at most 0.11 eV (10% of its mean size), but for one case whose new search missed the lowest heap, by 2.0 eV."], "members": [{"member": "4 atoms", "note": "Its own record lists doubts.", "r²SCAN+rVV10": 3.24, "RPBE": 2.91, "PBEsol": 3.45}, {"member": "5 atoms", "note": "Its own record lists doubts.", "r²SCAN+rVV10": -0.01, "RPBE": -0.15, "PBEsol": -0.03}, {"member": "6 atoms", "note": "Its own record lists doubts.", "r²SCAN+rVV10": 1.13, "RPBE": 0.97, "PBEsol": 1.19}], "agreement": {"margin": 0.05, "all methods": {"on_each_member's_sign": {"agree": 2, "disagree": 0, "too_close_to_tell": 1}, "on_each_pair's_order": {"agree": 3, "disagree": 0}}, "RPBE against r²SCAN+rVV10": {"on_each_member's_sign": {"agree": 2, "disagree": 0, "too_close_to_tell": 1}, "on_each_pair's_order": {"agree": 3, "disagree": 0}, "mean_difference": -0.21, "mean_absolute_difference_as_percent_of_the_mean_size": 14.4, "mean_absolute_difference_in_changes_between_members_as_percent_of_their_mean_size": 5.8}, "PBEsol against r²SCAN+rVV10": {"on_each_member's_sign": {"agree": 2, "disagree": 0, "too_close_to_tell": 1}, "on_each_pair's_order": {"agree": 3, "disagree": 0}, "mean_difference": 0.0833, "mean_absolute_difference_as_percent_of_the_mean_size": 6.6, "mean_absolute_difference_in_changes_between_members_as_percent_of_their_mean_size": 7.1}}}]}